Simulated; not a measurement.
{"series": "Local modes of an interstitial atom in SiGe, ordered as zinc blende (the real alloy is random)", "what_changes": "the atom, with its charge", "about": "These values are gathered from the members' own records, and the series may have further members that aren't given here. A pair of members is compared in the methods that have both. The methods disagree on it if two put it in opposite orders, each by more than any stated margin, and it's otherwise too close to tell if one is within that margin. Signs are counted likewise. A percentage is null where the mean size is within the margin. Agreement between methods doesn't show that they're right.", "quantities": [{"quantity": "the harmonic wavenumber of the highest local vibrational mode of the defect's light atoms and their neighbours, in cm⁻¹", "methods_and_checks": [{"for": ["H_i(+1)", "H_i(-1)"], "about": "Plane-wave PAW DFT in VASP, by finite displacements, in cells of 64 to 224 sites. Each method relaxes the defect itself, on one fixed lattice. A mode counts as local only outside the host's phonon bands, so a defect with none may still vibrate faster than one whose mode lies in a gap between them. Another method's value is for the mode that is highest in r²SCAN, though it may not be that method's own highest. It's r²SCAN's value times their ratio, which may be from a smaller cell or fewer k-points. A small v is a vacancy. For modes of H, r²SCAN passed a check against 43 measured lines, mostly stretches, in Si, Ge, III–V and II–VI compounds and oxides. Taking the anharmonic fundamental where one is given, it was 3.3% off on average and 12% at worst, and its changes between defects in one host were 15% off, with the right sign in all 61 that were over 3%. Ten of those stretches have only a harmonic value, which was 5% too high on average. With the same anharmonic shifts, HSE06 was about 4% off (mostly too high), PBEsol 6% (mostly too low) and RPBE 3%."}, {"for": ["B_i(+1)", "B_i(-1)", "C_i(+1)", "C_i(-1)", "C_i(0)", "O_i(0)", "F_i(-1)", "Si_i(+2)", "Si_i(0)"], "about": "Plane-wave PAW DFT in VASP, by finite displacements, in cells of 64 to 224 sites. Each method relaxes the defect itself, on one fixed lattice. A mode counts as local only outside the host's phonon bands, so a defect with none may still vibrate faster than one whose mode lies in a gap between them. Another method's value is for the mode that is highest in r²SCAN, though it may not be that method's own highest. It's r²SCAN's value times their ratio, which may be from a smaller cell or fewer k-points. A small v is a vacancy. For modes of heavier atoms, r²SCAN passed a check against 45 measured lines in semiconductors, with none in an oxide. It found no mode for one. Its harmonic values of the rest were 2.0% off on average and 9% at worst, and its changes between defects in one host were 8% off, with the right sign in 269 of the 270 that were over 3%. HSE06 was about 2% off, and PBEsol and RPBE 3 to 4% too low."}], "members": [{"member": "H_i(+1)", "note": "In r²SCAN it lies 395% above the host's phonon bands. The light atom with the largest share is H (99%), which is nearest to Si at 1.56 Å and Ge at 1.67 Å.", "r²SCAN": 2060.0, "HSE06": 2068.0, "PBEsol": 1958.0, "RPBE": 2004.0}, {"member": "H_i(-1)", "note": "In r²SCAN it lies 245% above the host's phonon bands. The light atom with the largest share is H (98%), which is nearest to Si at 1.61 Å.", "r²SCAN": 1434.0, "HSE06": 1390.0, "PBEsol": 1268.0, "RPBE": 1333.0}, {"member": "B_i(+1)", "note": "In r²SCAN it lies 68% above the host's phonon bands. The light atom with the largest share is B (87%), which is nearest to Si at 2.02 Å and Ge at 2.15 Å. Its form may be metastable in r²SCAN.", "r²SCAN": 697.0, "HSE06": 710.0, "PBEsol": 641.0, "RPBE": 646.0}, {"member": "B_i(-1)", "note": "In r²SCAN it lies 64% above the host's phonon bands. The light atom with the largest share is B (84%), which is nearest to Si at 2.03 Å and Si at 2.03 Å. It's sensitive to the cell's size.", "r²SCAN": 682.0, "PBEsol": 645.0, "RPBE": 657.0}, {"member": "C_i(+1)", "note": "In r²SCAN it lies 112% above the host's phonon bands. The light atom with the largest share is C (82%), which is nearest to Si at 1.84 Å and Si at 1.84 Å.", "r²SCAN": 882.0, "HSE06": 878.0, "PBEsol": 898.0, "RPBE": 892.0}, {"member": "C_i(-1)", "note": "In r²SCAN it lies 147% above the host's phonon bands. The light atom with the largest share is C (83%), which is nearest to Si at 1.77 Å and Si at 1.78 Å.", "r²SCAN": 1029.0, "HSE06": 1034.0, "PBEsol": 1010.0, "RPBE": 1019.0}, {"member": "C_i(0)", "note": "In r²SCAN it lies 136% above the host's phonon bands. The light atom with the largest share is C (83%), which is nearest to Si at 1.79 Å and Si at 1.79 Å.", "r²SCAN": 980.0, "HSE06": 981.0, "PBEsol": 967.0, "RPBE": 968.0}, {"member": "O_i(0)", "note": "In r²SCAN it lies 148% above the host's phonon bands. The light atom with the largest share is O (78%), which is nearest to Si at 1.61 Å and Ge at 1.79 Å.", "r²SCAN": 1029.0, "HSE06": 1046.0, "PBEsol": 974.0, "RPBE": 967.0}, {"member": "F_i(-1)", "note": "In r²SCAN it lies in the gap between the host's phonon bands, from 244 to 345 cm⁻¹. The light atom with the largest share is F (31%), which is nearest to Si at 1.85 Å. It's sensitive to the cell's size.", "r²SCAN": 333.0, "PBEsol": 292.0}, {"member": "Si_i(+2)", "note": "In r²SCAN it lies 1% above the host's phonon bands. It's mostly a motion of the atoms about the light ones.", "r²SCAN": 420.0, "HSE06": 425.0, "PBEsol": 412.0, "RPBE": 419.0}, {"member": "Si_i(0)", "note": "In r²SCAN it lies 14% above the host's phonon bands. The light atom with the largest share is Si (50%), which is nearest to Si at 2.35 Å and Si at 2.35 Å.", "r²SCAN": 473.0, "HSE06": 480.0, "PBEsol": 465.0, "RPBE": 474.0}], "agreement": {"margin": 10.0, "all methods": {"on_each_member's_sign": {"agree": 11, "disagree": 0}, "on_each_pair's_order": {"agree": 52, "disagree": 2, "too_close_to_tell": 1}}, "PBEsol against r²SCAN": {"on_each_member's_sign": {"agree": 11, "disagree": 0}, "on_each_pair's_order": {"agree": 52, "disagree": 0, "too_close_to_tell": 3}, "mean_difference": -44.5, "mean_absolute_difference_as_percent_of_the_mean_size": 5.2, "mean_absolute_difference_in_changes_between_members_as_percent_of_their_mean_size": 10.0}, "RPBE against r²SCAN": {"on_each_member's_sign": {"agree": 10, "disagree": 0}, "on_each_pair's_order": {"agree": 42, "disagree": 1, "too_close_to_tell": 2}, "mean_difference": -30.7, "mean_absolute_difference_as_percent_of_the_mean_size": 3.4, "mean_absolute_difference_in_changes_between_members_as_percent_of_their_mean_size": 7.6}, "HSE06 against r²SCAN": {"on_each_member's_sign": {"agree": 9, "disagree": 0}, "on_each_pair's_order": {"agree": 35, "disagree": 0, "too_close_to_tell": 1}, "mean_difference": 0.889, "mean_absolute_difference_as_percent_of_the_mean_size": 1.2, "mean_absolute_difference_in_changes_between_members_as_percent_of_their_mean_size": 3.0}}}]}